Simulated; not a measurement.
{"series": "Wet etching by H₂PO₄⁻, with 3 further water molecules: Si(NH₂)–NHSiH₃, with NH₂ or NHSiH₃ on the centre", "what_changes": "the number of NHSiH₃ groups on the centre", "about": "These values are gathered from the members' own records, and the series may have further members that aren't given here. A pair of members is compared in the methods that have both. The methods disagree on it if two put it in opposite orders, each by more than any stated margin, and it's otherwise too close to tell if one is within that margin. Signs are counted likewise. A percentage is null where the mean size is within the margin. Agreement between methods doesn't show that they're right.", "quantities": [{"quantity": "the free-energy barrier at 25 °C, in kJ/mol, as the largest rise from the separate reactants, their complex or an intermediate", "methods_and_checks": ["Each cluster is a free molecule, whose name gives the bond that breaks after a dash, or as atoms 1 and 2 of its SMILES, and one step's rate isn't a film's etch rate. The functionals' values are def2-TZVPD single points by PySCF 2.15.1, in SMD water unless another continuum is named, on B3LYP-D4's structures, which a learned potential proposed, and with B3LYP-D4's vibrations. Any CCSD(T) is Psi4 1.11's DLPNO, with MP2's correction to the basis limit and ωB97M-V's solvation. The separate reactants are the cluster alone, and the etchant with its waters, each at 1 mol/L but for water, which is pure. Every method's barrier is along the path whose top is the lowest found by ωB97M-V, though it may start from a minimum beside that path, and every method's highest free energy is on that same path, which needn't be the lowest by the other methods. These calculations missed their check against measurements. ωB97M-V's barriers are 13 kJ/mol (17%) off on average for molecules in water, and order 49 of 53 clearly different pairs rightly, but its differences are about as far off as the measured ones are large. Against films' etch rates it's 27 kJ/mol (30%) off for Si, Ge and their compounds, and 44 (54%) too low for metals' oxides. It orders only 24 of 35 clear pairs of films rightly, and wrongly makes nitride faster than silica in dilute HF, and Ge slower than Si in H₂O₂."]}, {"quantity": "the path's highest free energy above the separate reactants at 25 °C, in kJ/mol", "methods_and_checks": ["Each cluster is a free molecule, whose name gives the bond that breaks after a dash, or as atoms 1 and 2 of its SMILES, and one step's rate isn't a film's etch rate. The functionals' values are def2-TZVPD single points by PySCF 2.15.1, in SMD water unless another continuum is named, on B3LYP-D4's structures, which a learned potential proposed, and with B3LYP-D4's vibrations. Any CCSD(T) is Psi4 1.11's DLPNO, with MP2's correction to the basis limit and ωB97M-V's solvation. The separate reactants are the cluster alone, and the etchant with its waters, each at 1 mol/L but for water, which is pure. Every method's barrier is along the path whose top is the lowest found by ωB97M-V, though it may start from a minimum beside that path, and every method's highest free energy is on that same path, which needn't be the lowest by the other methods. These calculations missed their check against measurements. ωB97M-V's barriers are 13 kJ/mol (17%) off on average for molecules in water, and order 49 of 53 clearly different pairs rightly, but its differences are about as far off as the measured ones are large. Against films' etch rates it's 27 kJ/mol (30%) off for Si, Ge and their compounds, and 44 (54%) too low for metals' oxides. It orders only 24 of 35 clear pairs of films rightly, and wrongly makes nitride faster than silica in dilute HF, and Ge slower than Si in H₂O₂."], "members": [{"member": "Si(NH₂)₃–NHSiH₃", "ωB97M-V": 29.6, "PBE0-D3(BJ)": 28.6, "r²SCAN-D4": 25.6, "LC-ωPBE-D3(BJ)": 24.2}, {"member": "Si(NHSiH₃)(NH₂)₂–NHSiH₃", "ωB97M-V": 32.6, "PBE0-D3(BJ)": 31.2, "r²SCAN-D4": 28.6, "LC-ωPBE-D3(BJ)": 26.7, "ωB97M-V in C-PCM": 48.4}, {"member": "Si(NHSiH₃)₂(NH₂)–NHSiH₃", "ωB97M-V": 37.0, "PBE0-D3(BJ)": 36.0, "r²SCAN-D4": 32.2, "LC-ωPBE-D3(BJ)": 33.3}]}]}